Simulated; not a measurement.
{"material": "R-3m Ba₃Nb₂O₈(01-12) on P4/nmm ThOTe(001)", "family": "junctions of semiconductors and insulators", "design": {"substrate": "ThOTe", "film": "Ba3Nb2O8", "fit": 1}, "method": "One abrupt interface between two stoichiometric slabs in vacuum, at 0 K, with the film strained to the substrate. Indices are on the axes of each space group's standard setting. Each crystal was relaxed beforehand in r²SCAN+rVV10 in VASP. The learned potential PET-MAD ranked its faces and endings, and with D3 chose the arrangement, and but for magnetic metals and some other magnets set the film's thinning and inner displacements and each slab's far face, which DFT holds as they are. r²SCAN+rVV10 in our DFT code (PAW, 480 eV, dipole correction) relaxed up to 6 Å on each side of the interface, and the same atoms of each slab alone, for up to three pairs of endings. The values are those of the pair with the highest work of separation less the cost of its two cuts, which is the potential's less what the bare slabs gain in DFT. Band edges are those of the unstrained bulk crystals in HSE06, plus any spin–orbit shift from r²SCAN in VASP, lined up by the atoms' potentials in each slab's middle, and followed to the interface along any field there.", "check_against_measurements": {"summary": "The valence offsets were compared with published measurements on 103 pairs, whatever face was measured, and the conduction offsets on 40, many of them derived from measured gaps. They were 0.91 and 0.93 eV off (root mean square). Half of the valence offsets were within 0.38 eV, but 19 missed by over 1 eV, and the worst by 3.9 eV. Sorted afterwards, those with a face that is said to be made neutral by a partly filled plane, or with a warning of a field, did no better than predicting no change, and those with a gap of over 6 eV were about 1.2 eV off. The work and the dipole are unchecked. About a fifth of the library was added after this comparison: most of its magnets, ordered alloys and semimetals, every crystal of over 24 atoms, and those with Pr, Nd or a noble gas.", "properties": {"valence offset": {"bar": "missed, with a mean error in a change of 0.92 eV, against a bar of 0.35 and 1.76 for predicting no change", "least_change_taken_as_resolved": "0.95 eV"}, "conduction offset": {"bar": "missed, with a mean error in a change of 0.70 eV, against a bar of 0.35 and 1.42 for predicting no change", "least_change_taken_as_resolved": "0.95 eV"}}}, "known_limit": "Our DFT code often warns that a k-mesh, which is shifted off Γ, lacks the crystal's symmetry. For 107 bulk crystals with that warning, the HSE06 gaps were within 0.1 eV of VASP's. Its effect on the slabs is untested.", "warnings": ["Nothing tests how far the two crystals would react in time, or whether this interface could be grown. Other faces, endings or oxygen contents can give very different values."], "caution": "Some of these results are doubtful; see the notes after them.", "substrate": {"formula": "ThOTe", "space_group": "P4/nmm", "lattice_lengths_A": [4.131, 4.131, 7.666], "face": "(001)", "cells_in_the_ending": 1, "outer_planes_before_relaxing": "Te, Th at 1.5 Å, O₂ at 2.8 Å", "on_the_relaxed_bare_face": "each element's outermost atom lies at a depth of 0.0 Å for Te, 1.6 Å for Th and 2.9 Å for O", "hse06_gap_eV": 0.54, "r2scan_rvv10_gap_without_spin_orbit_coupling_eV": 0.61, "spin_orbit_coupling_included": true, "bare_ionisation_energy_eV": 5.44, "bare_electron_affinity_eV": 4.9}, "film": {"formula": "Ba3Nb2O8", "space_group": "R-3m", "lattice_lengths_A": [6.006, 6.006, 21.349], "face": "(01-12)", "cells_in_the_ending": 1, "outer_planes_before_relaxing": "O, BaO at 0.4 Å, Nb at 1.3 Å, BaO₂ at 2.1 Å", "on_the_relaxed_bare_face": "each element's outermost atom lies at a depth of 0.0 Å for O, 0.7 Å for Ba and 1.3 Å for Nb", "note": "The lattice lengths are the unstrained crystal's, and the bare levels the strained film's.", "hse06_gap_eV": 6.19, "r2scan_rvv10_gap_without_spin_orbit_coupling_eV": 5.24, "spin_orbit_coupling_included": true, "bare_ionisation_energy_eV": 7.03, "bare_electron_affinity_eV": 0.84}, "fit": "2 cells of Ba₃Nb₂O₈(01-12) on 6 of ThOTe(001), with [01-1-1] along [100], in 102.4 Å² and 212 atoms; the film is strained by +4.4% and +3.2% in the plane and −2.6% along its normal", "values": {"valence_offset_eV": -3.33, "conduction_offset_eV": 2.32, "work_of_separation_J_per_m2": 0.57, "shortest_distance_across_A": 2.26, "interface_dipole_eV": -1.75, "alignment": "straddling (type I), with the lower conduction edge in ThOTe and the higher valence edge in ThOTe"}, "standard_errors": {}, "definitions": {"valence_offset_eV": "The film's valence edge less the substrate's.", "conduction_offset_eV": "The film's conduction edge less the substrate's.", "work_of_separation_J_per_m2": "The energy to part the interface into two relaxed slabs, with the film still strained.", "shortest_distance_across_A": "The shortest distance between an atom of the substrate and one of the film.", "interface_dipole_eV": "How far joining raises the film's levels against the substrate's, from where a common vacuum level puts them."}, "search": ["the learned potential PET-MAD, with D3's dispersion, relaxed 32 placings, and has a work of separation of 0.56 J/m² for this one", "ThOTe ends, before relaxing and in one cell of its face, in Te, Th at 1.5 Å, O₂ at 2.8 Å", "Ba₃Nb₂O₈ ends, before relaxing and in one cell of its face, in O, BaO at 0.4 Å, Nb at 1.3 Å, BaO₂ at 2.1 Å"], "other_endings": [], "bonding": "shortest distance across 2.26 Å (O–Th, the film's atom first); contacts within 1.17 times their covalent radii and 0.7 Å of both atoms' shortest: O–Th 2.0 per nm² at 2.26 Å, Ba–Te 2.9 per nm² at 3.11–3.40 Å, Nb–Te 2.0 per nm² at 3.13–3.14 Å", "structure": {"cell_A": [[8.261, 0.0, 0.0], [0.0, 12.392, 0.0], [0.0, 0.0, 53.76]], "symbols": "Te Th O O Th Te Te Th O O Th Te Te Th O O Th Te Te Th O O Th Te Te Th O O Th Te Te Th O O Th Te Te Th O O Th Te Te Th O O Th Te Te Th O O Th Te Te Th O O Th Te Te Th O O Th Te Te Th O O Th Te Te Th O O Th Te Te Th O O Th Te Te Th O O Th Te Te Th O O Th Te Te Th O O Th Te Te Th O O Th Te O Ba O Nb O O Ba O O Nb O Ba O O Ba O Nb O O Ba O O Nb O Ba O O Ba O Nb O O Ba O O Nb O Ba O O Ba O Nb O O Ba O O Nb O Ba O O Ba O Nb O O Ba O O Nb O Ba O O Ba O Nb O O Ba O O Nb O Ba O O Ba O Nb O O Ba O O Nb O Ba O O Ba O Nb O O Ba O O Nb O Ba O", "substrate_atoms": 108, "positions_from_the_learned_potential_A": [[2.06, 0.0, 6.59], [8.26, 2.06, 8.15], [8.26, 12.39, 9.39], [2.06, 2.07, 9.39], [2.06, 0.0, 10.66], [0.0, 2.07, 12.12], [2.07, 0.0, 14.25], [0.0, 2.07, 15.74], [0.0, 0.0, 17.02], [2.07, 2.07, 17.02], [2.07, 0.0, 18.3], [0.0, 2.07, 19.79], [2.07, 0.0, 21.92], [8.18, 2.06, 23.57], [8.25, 12.37, 24.7], [2.11, 2.06, 24.64], [2.08, 12.35, 25.84], [0.18, 2.06, 27.22], [2.06, 4.13, 6.59], [8.26, 6.2, 8.15], [8.26, 4.13, 9.39], [2.06, 6.2, 9.39], [2.06, 4.13, 10.66], [0.0, 6.2, 12.12], [2.07, 4.13, 14.25], [0.0, 6.2, 15.74], [0.0, 4.13, 17.02], [2.07, 6.2, 17.02], [2.07, 4.13, 18.3], [0.0, 6.2, 19.79], [2.07, 4.13, 21.92], [8.23, 6.13, 23.36], [8.25, 4.15, 24.7], [2.08, 6.17, 24.6], [2.08, 4.18, 25.84], [0.1, 6.27, 27.4], [2.06, 8.26, 6.59], [8.26, 10.33, 8.15], [8.26, 8.26, 9.39], [2.06, 10.33, 9.39], [2.06, 8.26, 10.66], [0.0, 10.33, 12.12], [2.07, 8.26, 14.25], [0.0, 10.33, 15.74], [0.0, 8.26, 17.02], [2.07, 10.33, 17.02], [2.07, 8.26, 18.3], [0.0, 10.33, 19.79], [2.07, 8.26, 21.92], [8.23, 10.39, 23.36], [8.24, 8.26, 24.55], [2.08, 10.35, 24.6], [2.04, 8.26, 25.71], [0.1, 10.25, 27.4], [6.19, 0.0, 6.59], [4.13, 2.06, 8.15], [4.13, 12.39, 9.39], [6.2, 2.07, 9.39], [6.19, 0.0, 10.66], [4.13, 2.07, 12.12], [6.2, 0.0, 14.25], [4.13, 2.07, 15.74], [4.13, 0.0, 17.02], [6.2, 2.07, 17.02], [6.2, 0.0, 18.3], [4.13, 2.07, 19.79], [6.2, 0.0, 21.92], [4.19, 2.06, 23.49], [4.15, 12.37, 24.74], [6.15, 2.06, 24.82], [6.12, 12.33, 26.24], [3.92, 2.06, 27.52], [6.19, 4.13, 6.59], [4.13, 6.2, 8.15], [4.13, 4.13, 9.39], [6.2, 6.2, 9.39], [6.19, 4.13, 10.66], [4.13, 6.2, 12.12], [6.2, 4.13, 14.25], [4.13, 6.2, 15.74], [4.13, 4.13, 17.02], [6.2, 6.2, 17.02], [6.2, 4.13, 18.3], [4.13, 6.2, 19.79], [6.2, 4.13, 21.92], [4.15, 6.16, 23.33], [4.15, 4.15, 24.74], [6.17, 6.16, 24.68], [6.12, 4.19, 26.24], [4.04, 6.45, 27.42], [6.19, 8.26, 6.59], [4.13, 10.33, 8.15], [4.13, 8.26, 9.39], [6.2, 10.33, 9.39], [6.19, 8.26, 10.66], [4.13, 10.33, 12.12], [6.2, 8.26, 14.25], [4.13, 10.33, 15.74], [4.13, 8.26, 17.02], [6.2, 10.33, 17.02], [6.2, 8.26, 18.3], [4.13, 10.33, 19.79], [6.2, 8.26, 21.92], [4.15, 10.36, 23.33], [4.14, 8.26, 24.55], [6.18, 10.36, 24.68], [6.2, 8.26, 25.68], [4.04, 10.07, 27.41], [0.71, 7.56, 47.17], [8.01, 11.48, 46.5], [3.57, 1.41, 46.2], [1.85, 8.11, 45.84], [6.29, 9.91, 45.09], [6.5, 0.49, 44.94], [4.03, 11.6, 44.81], [1.46, 0.73, 44.43], [1.63, 9.95, 45.35], [6.19, 8.33, 44.09], [4.6, 8.17, 43.15], [8.19, 11.29, 43.0], [7.52, 8.52, 42.82], [2.8, 11.25, 42.46], [2.11, 8.23, 42.17], [5.8, 11.38, 42.0], [4.16, 11.33, 41.18], [0.48, 0.48, 40.55], [0.47, 9.86, 40.55], [6.37, 8.23, 40.32], [4.01, 9.83, 40.09], [3.98, 0.45, 40.11], [0.32, 11.36, 39.47], [6.93, 11.39, 38.62], [2.37, 2.06, 38.48], [1.69, 11.35, 38.23], [5.16, 8.21, 37.86], [4.48, 11.36, 37.62], [8.18, 2.05, 37.49], [6.54, 8.23, 36.63], [2.86, 9.78, 35.99], [2.85, 0.56, 36.0], [0.49, 11.33, 35.77], [6.39, 0.53, 35.54], [6.36, 9.75, 35.56], [2.69, 8.27, 34.91], [1.02, 8.28, 34.14], [4.72, 11.39, 33.81], [4.02, 8.26, 33.58], [7.49, 11.15, 33.3], [6.95, 8.25, 33.21], [2.17, 11.28, 33.07], [0.61, 11.3, 32.07], [5.36, 0.41, 31.39], [5.11, 9.92, 30.88], [2.78, 8.22, 31.22], [0.46, 9.71, 31.09], [0.34, 0.57, 31.28], [4.83, 11.6, 30.07], [3.07, 11.96, 30.0], [6.89, 2.05, 29.92], [5.93, 12.24, 28.55], [0.71, 1.37, 47.17], [8.01, 5.29, 46.5], [3.57, 7.61, 46.2], [1.85, 1.91, 45.84], [6.29, 3.72, 45.09], [6.5, 6.68, 44.94], [4.03, 5.4, 44.81], [1.46, 6.92, 44.43], [1.63, 3.75, 45.35], [6.19, 2.13, 44.09], [4.6, 1.98, 43.15], [8.19, 5.1, 43.0], [7.52, 2.33, 42.82], [2.8, 5.06, 42.46], [2.11, 2.03, 42.17], [5.8, 5.19, 42.0], [4.16, 5.14, 41.18], [0.48, 6.68, 40.55], [0.47, 3.66, 40.55], [6.37, 2.04, 40.32], [4.01, 3.63, 40.09], [3.98, 6.65, 40.11], [0.32, 5.17, 39.47], [6.93, 5.2, 38.62], [2.37, 8.25, 38.48], [1.69, 5.16, 38.23], [5.16, 2.01, 37.86], [4.48, 5.16, 37.62], [8.18, 8.24, 37.49], [6.54, 2.04, 36.63], [2.86, 3.58, 35.99], [2.85, 6.76, 36.0], [0.49, 5.14, 35.77], [6.39, 6.73, 35.54], [6.36, 3.55, 35.56], [2.69, 2.07, 34.91], [1.01, 2.1, 34.17], [4.73, 5.12, 33.81], [4.01, 2.06, 33.6], [7.49, 5.31, 33.31], [6.92, 2.06, 33.2], [2.18, 5.26, 33.05], [0.61, 5.2, 32.07], [5.12, 6.58, 30.9], [5.36, 3.7, 31.38], [2.63, 2.05, 31.19], [0.36, 3.54, 31.27], [0.42, 6.79, 31.1], [4.83, 4.91, 30.08], [3.07, 4.57, 30.02], [6.96, 8.26, 29.79], [5.93, 4.28, 28.55]], "relaxed_positions_A": [[2.06, 0.0, 6.59], [8.26, 2.06, 8.15], [8.26, 12.39, 9.39], [2.06, 2.07, 9.39], [2.06, 0.0, 10.66], [0.0, 2.07, 12.12], [2.07, 0.0, 14.25], [0.0, 2.07, 15.74], [0.0, 0.0, 17.02], [2.07, 2.07, 17.02], [2.07, 0.0, 18.3], [0.0, 2.07, 19.79], [2.07, 0.0, 21.92], [8.18, 2.07, 23.56], [8.27, 12.36, 24.69], [2.11, 2.06, 24.65], [2.07, 12.34, 25.84], [0.17, 2.06, 27.27], [2.06, 4.13, 6.59], [8.26, 6.2, 8.15], [8.26, 4.13, 9.39], [2.06, 6.2, 9.39], [2.06, 4.13, 10.66], [0.0, 6.2, 12.12], [2.07, 4.13, 14.25], [0.0, 6.2, 15.74], [0.0, 4.13, 17.02], [2.07, 6.2, 17.02], [2.07, 4.13, 18.3], [0.0, 6.2, 19.79], [2.07, 4.13, 21.92], [8.23, 6.14, 23.36], [8.27, 4.17, 24.69], [2.08, 6.19, 24.62], [2.07, 4.18, 25.84], [0.1, 6.26, 27.46], [2.06, 8.26, 6.59], [8.26, 10.33, 8.15], [8.26, 8.26, 9.39], [2.06, 10.33, 9.39], [2.06, 8.26, 10.66], [0.0, 10.33, 12.12], [2.07, 8.26, 14.25], [0.0, 10.33, 15.74], [0.0, 8.26, 17.02], [2.07, 10.33, 17.02], [2.07, 8.26, 18.3], [0.0, 10.33, 19.79], [2.07, 8.26, 21.92], [8.23, 10.39, 23.36], [8.24, 8.26, 24.59], [2.08, 10.33, 24.62], [2.03, 8.26, 25.76], [0.1, 10.27, 27.46], [6.19, 0.0, 6.59], [4.13, 2.06, 8.15], [4.13, 12.39, 9.39], [6.2, 2.07, 9.39], [6.19, 0.0, 10.66], [4.13, 2.07, 12.12], [6.2, 0.0, 14.25], [4.13, 2.07, 15.74], [4.13, 0.0, 17.02], [6.2, 2.07, 17.02], [6.2, 0.0, 18.3], [4.13, 2.07, 19.79], [6.2, 0.0, 21.92], [4.19, 2.07, 23.49], [4.13, 12.36, 24.75], [6.14, 2.06, 24.8], [6.1, 12.34, 26.32], [3.9, 2.06, 27.57], [6.19, 4.13, 6.59], [4.13, 6.2, 8.15], [4.13, 4.13, 9.39], [6.2, 6.2, 9.39], [6.19, 4.13, 10.66], [4.13, 6.2, 12.12], [6.2, 4.13, 14.25], [4.13, 6.2, 15.74], [4.13, 4.13, 17.02], [6.2, 6.2, 17.02], [6.2, 4.13, 18.3], [4.13, 6.2, 19.79], [6.2, 4.13, 21.92], [4.15, 6.16, 23.34], [4.13, 4.16, 24.75], [6.17, 6.19, 24.69], [6.1, 4.18, 26.32], [4.02, 6.42, 27.48], [6.19, 8.26, 6.59], [4.13, 10.33, 8.15], [4.13, 8.26, 9.39], [6.2, 10.33, 9.39], [6.19, 8.26, 10.66], [4.13, 10.33, 12.12], [6.2, 8.26, 14.25], [4.13, 10.33, 15.74], [4.13, 8.26, 17.02], [6.2, 10.33, 17.02], [6.2, 8.26, 18.3], [4.13, 10.33, 19.79], [6.2, 8.26, 21.92], [4.15, 10.36, 23.34], [4.14, 8.26, 24.59], [6.17, 10.33, 24.69], [6.19, 8.26, 25.74], [4.02, 10.1, 27.48], [0.75, 7.56, 47.19], [8.05, 11.49, 46.53], [3.61, 1.41, 46.23], [1.9, 8.11, 45.87], [6.33, 9.91, 45.11], [6.55, 0.49, 44.96], [4.07, 11.6, 44.84], [1.5, 0.73, 44.46], [1.67, 9.95, 45.38], [6.23, 8.33, 44.12], [4.64, 8.17, 43.18], [8.23, 11.3, 43.02], [7.57, 8.52, 42.85], [2.85, 11.25, 42.48], [2.15, 8.23, 42.2], [5.85, 11.38, 42.03], [4.2, 11.33, 41.21], [0.53, 0.48, 40.57], [0.52, 9.86, 40.57], [6.42, 8.24, 40.34], [4.06, 9.83, 40.12], [4.02, 0.45, 40.14], [0.36, 11.36, 39.49], [6.98, 11.4, 38.64], [2.42, 2.06, 38.51], [1.74, 11.35, 38.26], [5.2, 8.21, 37.89], [4.52, 11.36, 37.65], [8.22, 2.05, 37.52], [6.58, 8.24, 36.66], [2.91, 9.78, 36.02], [2.89, 0.56, 36.02], [0.53, 11.33, 35.79], [6.43, 0.53, 35.57], [6.4, 9.75, 35.59], [2.74, 8.27, 34.94], [1.06, 8.28, 34.2], [4.75, 11.38, 33.83], [4.05, 8.26, 33.59], [7.5, 11.16, 33.32], [7.0, 8.25, 33.25], [2.16, 11.31, 33.17], [0.64, 11.31, 32.12], [5.39, 0.4, 31.41], [5.16, 9.93, 30.93], [2.8, 8.23, 31.22], [0.5, 9.71, 31.15], [0.37, 0.58, 31.33], [4.83, 11.59, 30.11], [3.06, 11.91, 30.18], [6.9, 2.06, 29.97], [5.93, 12.26, 28.57], [0.75, 1.37, 47.19], [8.05, 5.29, 46.53], [3.61, 7.61, 46.23], [1.9, 1.91, 45.87], [6.33, 3.72, 45.11], [6.55, 6.68, 44.96], [4.07, 5.4, 44.84], [1.5, 6.92, 44.46], [1.67, 3.76, 45.38], [6.23, 2.13, 44.12], [4.64, 1.98, 43.18], [8.23, 5.1, 43.02], [7.57, 2.33, 42.85], [2.85, 5.06, 42.48], [2.15, 2.03, 42.2], [5.85, 5.19, 42.03], [4.2, 5.14, 41.21], [0.53, 6.68, 40.57], [0.52, 3.66, 40.57], [6.42, 2.04, 40.34], [4.06, 3.63, 40.12], [4.02, 6.65, 40.14], [0.36, 5.17, 39.49], [6.98, 5.2, 38.64], [2.42, 8.26, 38.51], [1.74, 5.16, 38.26], [5.2, 2.01, 37.89], [4.52, 5.16, 37.65], [8.22, 8.24, 37.52], [6.58, 2.04, 36.66], [2.91, 3.58, 36.02], [2.89, 6.76, 36.02], [0.53, 5.14, 35.79], [6.43, 6.73, 35.57], [6.4, 3.55, 35.59], [2.74, 2.07, 34.94], [1.07, 2.09, 34.18], [4.75, 5.12, 33.83], [4.06, 2.07, 33.63], [7.5, 5.29, 33.33], [6.96, 2.07, 33.23], [2.17, 5.22, 33.16], [0.64, 5.19, 32.12], [5.17, 6.58, 30.94], [5.39, 3.71, 31.41], [2.65, 2.06, 31.25], [0.38, 3.53, 31.3], [0.47, 6.8, 31.17], [4.84, 4.93, 30.12], [3.07, 4.62, 30.18], [7.0, 8.26, 29.85], [5.93, 4.26, 28.57]], "largest_force_eV_per_A": 0.071}, "notes_on_the_results": {"warnings": ["In the slab of Ba₃Nb₂O₈, the elements' potentials have shifted from the bulk's by amounts that differ by 0.28 eV, and their mean places its edges.", "The joined cell has rearranged, moving an atom of O in Ba₃Nb₂O₈ by 1.2 Å, and another search could end elsewhere."]}, "run_times": ["structure search with the learned potential PET-MAD and D3 (212 atoms): 308 s on 16 vCPUs (Intel Xeon).", "r²SCAN+rVV10 potentials and edges of a bulk crystal in our DFT code, 2 runs (6 to 13 atoms): 5 to 6 s each on 16 vCPUs (AMD EPYC).", "HSE06 band edges of a bulk crystal in our DFT code, 2 runs (6 to 13 atoms): 11 to 14 s each on 16 vCPUs (AMD EPYC).", "r²SCAN+rVV10 relaxation of a slab in our DFT code, 3 runs (104 to 212 atoms): 115 to 872 s each on 16 vCPUs (Intel Xeon).", "r²SCAN+rVV10 single point of a slab in our DFT code, 3 runs (104 to 212 atoms): 105 to 915 s each on 16 vCPUs (Intel Xeon)."]}